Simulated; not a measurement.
{"material": "I-4 Cu₂ZnGeTe₄(001) on F-43m AlP(100)", "family": "junctions of semiconductors and insulators", "design": {"substrate": "AlP", "film": "Cu2ZnGeTe4", "fit": 1}, "method": "One abrupt interface between two stoichiometric slabs in vacuum, at 0 K, with the film strained to the substrate. Indices are on the axes of each space group's standard setting. Each crystal was relaxed beforehand in r²SCAN+rVV10 in VASP. The learned potential PET-MAD ranked its faces and endings, and with D3 chose the arrangement, and but for magnetic metals and some other magnets set the film's thinning and inner displacements and each slab's far face, which DFT holds as they are. r²SCAN+rVV10 in our DFT code (PAW, 480 eV, dipole correction) relaxed up to 6 Å on each side of the interface, and the same atoms of each slab alone, for up to three pairs of endings. The values are those of the pair with the highest work of separation less the cost of its two cuts, which is the potential's less what the bare slabs gain in DFT. Band edges are those of the unstrained bulk crystals in HSE06, plus any spin–orbit shift, lined up by the atoms' potentials in each slab's middle, and followed to the interface along any field there. The spin–orbit shifts of Cu₂ZnGeTe₄ are HSE06's own, on that build. They're how far the whole zone's edges move, against the mean potential, when the coupling is turned on. A bare slab's levels follow its field only until a band edge reaches the Fermi level, but the dipole follows it all the way, as the joined cell's levels do.", "check_against_measurements": {"summary": "The valence offsets were compared with published measurements on 103 pairs, whatever face was measured, and the conduction offsets on 40, many of them derived from measured gaps. They were 0.91 and 0.93 eV off (root mean square). Half of the valence offsets were within 0.38 eV, but 19 missed by over 1 eV, and the worst by 3.9 eV. Sorted afterwards, those with a face that is said to be made neutral by a partly filled plane, or with a warning of a field, did no better than predicting no change, and those with a gap of over 6 eV were about 1.2 eV off. The work and the dipole are unchecked. About a fifth of the library was added after this comparison: most of its magnets, ordered alloys and semimetals, every crystal of over 24 atoms, and those with Pr, Nd or a noble gas.", "properties": {"valence offset": {"bar": "missed, with a mean error in a change of 0.92 eV, against a bar of 0.35 and 1.76 for predicting no change", "least_change_taken_as_resolved": "0.95 eV"}, "conduction offset": {"bar": "missed, with a mean error in a change of 0.70 eV, against a bar of 0.35 and 1.42 for predicting no change", "least_change_taken_as_resolved": "0.95 eV"}}}, "known_limit": "Our DFT code often warns that a k-mesh, which is shifted off Γ, lacks the crystal's symmetry. For 107 bulk crystals with that warning, the HSE06 gaps were within 0.1 eV of VASP's. Its effect on the slabs is untested.", "warnings": ["Nothing tests how far the two crystals would react in time, or whether this interface could be grown. Other faces, endings or oxygen contents can give very different values."], "caution": "Some of these results are doubtful; see the notes after them.", "substrate": {"formula": "AlP", "space_group": "F-43m", "lattice_lengths_A": [5.464, 5.464, 5.464], "face": "(100)", "cells_in_the_ending": 2, "outer_planes_before_relaxing": "Al, P₂ at 1.4 Å, Al₂ at 2.7 Å", "on_the_relaxed_bare_face": "each element's outermost atom lies at a depth of 0.0 Å for Al and 0.0 Å for P", "hse06_gap_eV": 2.27, "r2scan_rvv10_gap_without_spin_orbit_coupling_eV": 1.86, "spin_orbit_coupling_included": false, "bare_ionisation_energy_eV": 6.11, "bare_electron_affinity_eV": 3.84}, "film": {"formula": "Cu2ZnGeTe4", "space_group": "I-4", "lattice_lengths_A": [5.994, 5.994, 11.93], "face": "(001)", "cells_in_the_ending": 2, "outer_planes_before_relaxing": "CuGe, Te₄ at 1.5 Å, Cu₂Zn₂ at 3.0 Å", "on_the_relaxed_bare_face": "each element's outermost atom lies at a depth of 0.0 Å for Ge, 0.8 Å for Te, 0.9 Å for Cu and 2.3 Å for Zn", "note": "The lattice lengths are the unstrained crystal's, and the bare levels the strained film's.", "hse06_gap_eV": 0.33, "r2scan_rvv10_gap_without_spin_orbit_coupling_eV": 0.04, "spin_orbit_coupling_included": true, "bare_ionisation_energy_eV": null, "bare_electron_affinity_eV": null}, "fit": "4 cells of Cu₂ZnGeTe₄(001) on 10 of AlP(100), in 149.3 Å² and 268 atoms; the film is strained by +1.9% and +1.9% in the plane and −2.4% along its normal", "values": {"valence_offset_eV": 0.93, "conduction_offset_eV": -1.01, "work_of_separation_J_per_m2": 1.24, "shortest_distance_across_A": 2.22, "interface_dipole_eV": -0.0, "alignment": "straddling (type I), with the lower conduction edge in Cu₂ZnGeTe₄ and the higher valence edge in Cu₂ZnGeTe₄"}, "standard_errors": {}, "definitions": {"valence_offset_eV": "The film's valence edge less the substrate's.", "conduction_offset_eV": "The film's conduction edge less the substrate's.", "work_of_separation_J_per_m2": "The energy to part the interface into two relaxed slabs, with the film still strained.", "shortest_distance_across_A": "The shortest distance between an atom of the substrate and one of the film.", "interface_dipole_eV": "How far joining raises the film's levels against the substrate's, from where a common vacuum level puts them."}, "search": ["the learned potential PET-MAD, with D3's dispersion, relaxed 64 placings of 2 pairs of endings, and has a work of separation of 1.23 J/m² for this one", "AlP(100) is made neutral by a partly filled outer plane, and ends, before relaxing and in 2 cells of its face, in Al, P₂ at 1.4 Å, Al₂ at 2.7 Å", "Cu₂ZnGeTe₄(001) is made neutral by a partly filled outer plane, and ends, before relaxing and in 2 cells of its face, in CuGe, Te₄ at 1.5 Å, Cu₂Zn₂ at 3.0 Å"], "other_endings": null, "bonding": "shortest distance across 2.22 Å (Cu–P, the film's atom first); contacts within 1.17 times their covalent radii and 0.7 Å of both atoms' shortest: Cu–P 2.0 per nm² at 2.22–2.24 Å, Ge–P 2.0 per nm² at 2.32–2.40 Å, Te–Al 5.4 per nm² at 2.56–2.91 Å, Cu–Al 0.7 per nm² at 2.70 Å, Ge–Al 1.3 per nm² at 2.71–2.74 Å", "structure": {"cell_A": [[-3.863, 11.59, 0.0], [-11.59, -3.863, 0.0], [0.0, 0.0, 53.76]], "symbols": "Al P P Al Al P P Al Al P P Al Al P P Al Al P P Al Al P P Al Al P P Al Al P P Al Al P P Al Al P P Al Al P P Al Al P P Al Al P P Al Al P P Al Al P P Al Al P P Al Al P P Al Al P P Al Al P P Al Al P P Al Al P P Al Al P P Al Al P P Al Al P P Al Al P P Al Al P P Al Al P P Al Al P P Al Al P P Al Al P P Al Al P P Al Al P P Al Al P P Al Al P P Al Al P P Al Cu Ge Te Te Te Te Cu Zn Cu Zn Te Te Te Te Cu Ge Cu Ge Te Te Te Te Cu Zn Cu Zn Te Te Te Te Cu Ge Cu Ge Te Te Te Te Cu Zn Cu Zn Te Te Te Te Cu Ge Cu Ge Te Te Te Te Cu Zn Cu Zn Te Te Te Te Cu Ge Cu Ge Te Te Te Te Cu Zn Cu Zn Te Te Te Te Cu Ge Cu Ge Te Te Te Te Cu Zn Cu Zn Te Te Te Te Cu Ge Cu Ge Te Te Te Te Cu Zn Cu Zn Te Te Te Te Cu Ge Cu Ge Te Te Te Te Cu Zn Cu Zn Te Te Te Te Cu Ge", "substrate_atoms": 140, "positions_from_the_learned_potential_A": [[-5.79, 1.93, 6.73], [-9.66, 3.62, 6.7], [-5.79, 4.12, 6.71], [-7.73, 0.0, 8.11], [-7.73, 3.86, 8.12], [-7.74, 5.79, 9.5], [-7.71, 1.93, 9.51], [-9.66, 5.8, 10.88], [-9.66, 1.93, 10.86], [-9.66, 3.86, 12.23], [-5.8, 3.86, 12.23], [-11.59, 3.86, 13.6], [-7.73, 3.86, 13.6], [-7.73, 5.8, 14.96], [-7.73, 1.93, 14.96], [-5.8, 1.93, 16.33], [-9.66, 1.93, 16.33], [-9.66, 3.86, 17.7], [-5.8, 3.86, 17.7], [-11.59, 3.85, 19.09], [-7.72, 3.84, 19.01], [-7.69, 5.86, 20.22], [-7.69, 1.87, 20.31], [-9.48, 5.8, 21.66], [-9.55, 1.92, 21.72], [-8.87, 3.91, 22.94], [-6.56, 3.84, 22.98], [-7.73, 4.22, 24.98], [-9.65, 5.8, 6.73], [-13.52, 7.48, 6.7], [-9.66, 7.98, 6.71], [-11.59, 3.86, 8.11], [-11.59, 7.72, 8.12], [-7.74, -1.93, 9.5], [-11.57, 5.79, 9.51], [-9.66, -1.93, 10.88], [-13.52, 5.79, 10.86], [-13.52, 7.73, 12.23], [-9.66, 7.73, 12.23], [-3.86, 11.59, 13.6], [-11.59, 7.73, 13.6], [-7.73, -1.93, 14.96], [-11.59, 5.8, 14.96], [-9.66, 5.8, 16.33], [-13.52, 5.8, 16.33], [-13.52, 7.73, 17.7], [-9.66, 7.73, 17.7], [-11.58, -3.85, 19.07], [-11.59, 7.67, 19.08], [-7.76, -1.98, 20.41], [-11.56, 5.75, 20.51], [-9.64, -1.92, 21.85], [-13.48, 5.75, 21.94], [-13.44, 7.72, 23.33], [-9.6, 7.64, 23.12], [-11.44, 7.41, 24.61], [-9.65, -1.93, 6.73], [-1.93, 3.62, 6.7], [-9.66, 0.25, 6.71], [-15.45, 7.73, 8.11], [-11.59, -0.0, 8.12], [-11.61, 1.93, 9.5], [-11.57, -1.93, 9.51], [-13.52, 1.93, 10.88], [-1.93, 1.93, 10.86], [-1.93, 3.86, 12.23], [-9.66, -0.0, 12.23], [-3.86, 3.86, 13.6], [-11.59, -0.0, 13.6], [-11.59, 1.93, 14.96], [-11.59, -1.93, 14.96], [-9.66, -1.93, 16.33], [-1.93, 1.93, 16.33], [-1.93, 3.86, 17.7], [-9.66, -0.0, 17.7], [-3.88, 3.84, 19.07], [-11.58, 0.02, 19.11], [-11.61, 1.97, 20.51], [-11.59, -1.94, 20.48], [-2.06, 5.72, 21.84], [-1.97, 2.0, 21.83], [-2.15, 3.85, 23.24], [-9.54, 0.07, 23.1], [-11.62, 0.37, 24.06], [-13.52, 1.93, 6.73], [-5.79, 7.48, 6.7], [-13.52, 4.12, 6.71], [-3.86, 3.86, 8.11], [-3.86, 7.72, 8.12], [-3.88, 9.66, 9.5], [-3.85, 5.79, 9.51], [-5.79, 9.66, 10.88], [-5.8, 5.79, 10.86], [-5.8, 7.73, 12.23], [-13.52, 3.86, 12.23], [-7.73, 7.73, 13.6], [-3.86, 7.73, 13.6], [-3.86, 9.66, 14.96], [-3.86, 5.8, 14.96], [-1.93, 5.8, 16.33], [-5.8, 5.8, 16.33], [-5.8, 7.73, 17.7], [-13.52, 3.86, 17.7], [-7.72, 7.83, 19.01], [-3.86, 7.72, 19.08], [-3.77, 9.67, 20.45], [-3.94, 5.76, 20.42], [-5.74, 9.73, 21.73], [-5.92, 5.81, 21.73], [-5.83, 7.78, 23.01], [-13.86, 3.77, 23.22], [-11.61, -3.67, 24.57], [-5.79, 9.66, 6.73], [-5.79, -0.25, 6.7], [-1.93, 0.25, 6.71], [-7.73, 7.73, 8.11], [-3.86, -0.0, 8.12], [-3.88, 1.93, 9.5], [-7.71, 9.66, 9.51], [-5.79, 1.93, 10.88], [-9.66, 9.66, 10.86], [-5.8, -0.0, 12.23], [-1.93, -0.0, 12.23], [-7.73, -0.0, 13.6], [-3.86, -0.0, 13.6], [-3.86, 1.93, 14.96], [-7.73, 9.66, 14.96], [-5.8, 9.66, 16.33], [-9.66, 9.66, 16.33], [-5.8, -0.0, 17.7], [-1.93, -0.0, 17.7], [-7.73, -0.06, 19.02], [-3.88, 0.05, 19.08], [-3.92, 1.96, 20.49], [-7.74, 9.7, 20.43], [-5.89, 1.75, 21.86], [-5.85, -1.9, 21.79], [-6.04, -0.12, 23.24], [-1.95, 0.05, 23.19], [-4.04, -0.45, 24.33], [-11.74, 5.85, 45.99], [-4.18, 10.87, 47.06], [-12.14, 2.05, 46.74], [-9.29, 5.6, 46.75], [-13.19, 7.74, 46.94], [-6.86, -0.35, 46.73], [-12.41, -0.07, 45.28], [-2.9, -0.2, 45.29], [-6.57, 1.9, 45.37], [-8.43, -1.94, 45.27], [-4.8, 0.89, 43.72], [-4.66, 10.56, 43.85], [-10.5, -1.06, 43.87], [-10.4, 8.56, 43.76], [-5.63, -1.08, 42.31], [-9.49, 0.85, 42.32], [-11.42, -3.01, 42.31], [-11.42, 6.64, 42.32], [-1.75, 1.76, 40.84], [-7.56, 9.61, 40.84], [-7.54, -0.17, 40.84], [-13.36, 7.68, 40.84], [-2.73, -0.11, 39.4], [-12.39, -0.11, 39.4], [-8.52, -2.04, 39.4], [-6.59, 1.82, 39.4], [-10.51, 8.57, 37.97], [-10.4, -1.07, 37.97], [-8.58, 2.77, 37.97], [-12.33, 4.72, 37.97], [-11.42, 6.64, 36.49], [-11.42, -3.01, 36.49], [-9.49, 0.85, 36.49], [-5.63, -1.08, 36.49], [-11.41, 1.76, 35.01], [-9.49, 5.74, 35.01], [-13.34, 7.56, 35.01], [-7.56, -0.05, 35.01], [-8.52, 7.62, 33.58], [-2.73, -0.11, 33.58], [-14.32, 5.69, 33.58], [-8.52, -2.04, 33.58], [-4.72, 0.84, 32.14], [-4.61, 10.52, 32.14], [-10.51, -1.09, 32.14], [-10.4, 8.59, 32.14], [-5.63, -1.08, 30.66], [-9.49, 0.85, 30.67], [-11.42, -3.01, 30.66], [-11.42, 6.64, 30.67], [-1.74, 1.74, 29.22], [-7.57, 9.59, 29.17], [-7.59, -0.27, 29.22], [-13.39, 7.65, 29.18], [-2.55, -0.27, 27.68], [-8.88, 7.71, 27.8], [-8.83, -1.93, 27.66], [-14.03, 5.56, 27.72], [-10.57, 9.11, 26.36], [-11.02, -1.44, 26.18], [-8.48, 2.34, 26.54], [-11.82, 5.02, 26.18], [-9.19, 0.26, 25.27], [-7.65, 8.41, 24.27], [-4.01, 1.99, 45.99], [-8.04, 3.14, 47.06], [-8.28, 9.78, 46.74], [-1.56, 1.74, 46.75], [-5.46, 3.88, 46.94], [-3.0, 7.38, 46.73], [-8.55, 7.66, 45.28], [-10.62, 3.66, 45.29], [-14.29, 5.76, 45.37], [-4.57, 5.79, 45.27], [-12.53, 4.76, 43.72], [-8.52, 2.83, 43.85], [-6.63, 6.67, 43.87], [-2.67, 4.7, 43.76], [-13.35, 2.78, 42.31], [-5.63, 8.58, 42.32], [-7.56, 4.71, 42.31], [-3.69, 2.78, 42.32], [-9.48, 5.62, 40.84], [-11.43, 1.88, 40.84], [-3.68, 7.56, 40.84], [-5.63, 3.81, 40.84], [-10.46, 3.76, 39.4], [-8.52, 7.62, 39.4], [-4.66, 5.69, 39.4], [-14.32, 5.69, 39.4], [-2.79, 4.7, 37.97], [-6.54, 6.66, 37.97], [-4.72, 10.5, 37.97], [-4.61, 0.86, 37.97], [-3.69, 2.78, 36.49], [-7.56, 4.71, 36.49], [-5.63, 8.58, 36.49], [-13.35, 2.78, 36.49], [-7.54, 9.49, 35.01], [-1.77, 1.88, 35.01], [-5.61, 3.69, 35.01], [-3.7, 7.68, 35.01], [-12.39, -0.11, 33.58], [-10.45, 3.75, 33.58], [-6.59, 1.82, 33.58], [-4.66, 5.69, 33.58], [-12.45, 4.7, 32.14], [-8.47, 2.79, 32.14], [-6.65, 6.64, 32.14], [-2.67, 4.72, 32.14], [-13.35, 2.78, 30.66], [-5.63, 8.58, 30.67], [-7.56, 4.71, 30.66], [-3.69, 2.78, 30.67], [-9.47, 5.63, 29.26], [-11.46, 1.84, 29.18], [-3.67, 7.49, 29.17], [-5.65, 3.79, 29.15], [-10.29, 3.68, 27.82], [-12.72, -0.04, 27.74], [-4.89, 5.8, 27.69], [-6.28, 1.57, 27.77], [-2.74, 5.33, 26.34], [-7.07, 6.48, 26.23], [-4.53, 9.95, 26.28], [-4.12, 1.2, 26.33], [-4.12, 8.25, 24.33], [-12.48, 2.81, 24.83]], "relaxed_positions_A": [[-5.79, 1.93, 6.73], [-9.66, 3.62, 6.7], [-5.79, 4.12, 6.71], [-7.73, 0.0, 8.11], [-7.73, 3.86, 8.12], [-7.74, 5.79, 9.5], [-7.71, 1.93, 9.51], [-9.66, 5.8, 10.88], [-9.66, 1.93, 10.86], [-9.66, 3.86, 12.23], [-5.8, 3.86, 12.23], [-11.59, 3.86, 13.6], [-7.73, 3.86, 13.6], [-7.73, 5.8, 14.96], [-7.73, 1.93, 14.96], [-5.8, 1.93, 16.33], [-9.66, 1.93, 16.33], [-9.66, 3.86, 17.7], [-5.8, 3.86, 17.7], [-11.59, 3.85, 19.09], [-7.72, 3.84, 19.02], [-7.69, 5.86, 20.24], [-7.69, 1.88, 20.33], [-9.49, 5.81, 21.68], [-9.55, 1.9, 21.74], [-8.86, 3.9, 22.94], [-6.56, 3.84, 22.98], [-7.73, 4.21, 24.98], [-9.65, 5.8, 6.73], [-13.52, 7.48, 6.7], [-9.66, 7.98, 6.71], [-11.59, 3.86, 8.11], [-11.59, 7.72, 8.12], [-7.74, -1.93, 9.5], [-11.57, 5.79, 9.51], [-9.66, -1.93, 10.88], [-13.52, 5.79, 10.86], [-13.52, 7.73, 12.23], [-9.66, 7.73, 12.23], [-3.86, 11.59, 13.6], [-11.59, 7.73, 13.6], [-7.73, -1.93, 14.96], [-11.59, 5.8, 14.96], [-9.66, 5.8, 16.33], [-13.52, 5.8, 16.33], [-13.52, 7.73, 17.7], [-9.66, 7.73, 17.7], [-11.58, -3.85, 19.07], [-11.59, 7.68, 19.08], [-7.76, -1.99, 20.42], [-11.56, 5.76, 20.51], [-9.64, -1.93, 21.86], [-13.48, 5.76, 21.93], [-13.45, 7.72, 23.34], [-9.6, 7.64, 23.14], [-11.45, 7.42, 24.61], [-9.65, -1.93, 6.73], [-1.93, 3.62, 6.7], [-9.66, 0.25, 6.71], [-15.45, 7.73, 8.11], [-11.59, -0.0, 8.12], [-11.61, 1.93, 9.5], [-11.57, -1.93, 9.51], [-13.52, 1.93, 10.88], [-1.93, 1.93, 10.86], [-1.93, 3.86, 12.23], [-9.66, 0.0, 12.23], [-3.86, 3.86, 13.6], [-11.59, 0.0, 13.6], [-11.59, 1.93, 14.96], [-11.59, -1.93, 14.96], [-9.66, -1.93, 16.33], [-1.93, 1.93, 16.33], [-1.93, 3.86, 17.7], [-9.66, 0.0, 17.7], [-3.88, 3.85, 19.06], [-11.58, 0.01, 19.11], [-11.61, 1.96, 20.52], [-11.59, -1.94, 20.49], [-2.05, 5.72, 21.83], [-1.97, 2.01, 21.84], [-2.14, 3.86, 23.27], [-9.51, 0.05, 23.13], [-11.6, 0.35, 24.08], [-13.52, 1.93, 6.73], [-5.79, 7.48, 6.7], [-13.52, 4.12, 6.71], [-3.86, 3.86, 8.11], [-3.86, 7.72, 8.12], [-3.88, 9.66, 9.5], [-3.85, 5.79, 9.51], [-5.79, 9.66, 10.88], [-5.8, 5.79, 10.86], [-5.8, 7.73, 12.23], [-13.52, 3.86, 12.23], [-7.73, 7.73, 13.6], [-3.86, 7.73, 13.6], [-3.86, 9.66, 14.96], [-3.86, 5.8, 14.96], [-1.93, 5.8, 16.33], [-5.8, 5.8, 16.33], [-5.8, 7.73, 17.7], [-13.52, 3.86, 17.7], [-7.72, 7.83, 19.01], [-3.86, 7.73, 19.08], [-3.77, 9.67, 20.45], [-3.93, 5.77, 20.43], [-5.73, 9.74, 21.73], [-5.9, 5.81, 21.74], [-5.82, 7.79, 23.03], [-13.84, 3.78, 23.22], [-11.61, -3.68, 24.57], [-5.79, 9.66, 6.73], [-5.79, -0.25, 6.7], [-1.93, 0.25, 6.71], [-7.73, 7.73, 8.11], [-3.86, -0.0, 8.12], [-3.88, 1.93, 9.5], [-7.71, 9.66, 9.51], [-5.79, 1.93, 10.88], [-9.66, 9.66, 10.86], [-5.8, 0.0, 12.23], [-1.93, 0.0, 12.23], [-7.73, 0.0, 13.6], [-3.86, 0.0, 13.6], [-3.86, 1.93, 14.96], [-7.73, 9.66, 14.96], [-5.8, 9.66, 16.33], [-9.66, 9.66, 16.33], [-5.8, 0.0, 17.7], [-1.93, 0.0, 17.7], [-7.73, -0.06, 19.03], [-3.87, 0.04, 19.08], [-3.92, 1.96, 20.49], [-7.74, 9.7, 20.45], [-5.88, 1.76, 21.85], [-5.85, -1.9, 21.81], [-6.03, -0.11, 23.25], [-1.94, 0.06, 23.19], [-4.01, -0.44, 24.32], [-11.76, 5.85, 46.0], [-4.2, 10.87, 47.07], [-12.16, 2.05, 46.75], [-9.31, 5.6, 46.76], [-13.2, 7.74, 46.95], [-6.88, -0.35, 46.74], [-12.43, -0.08, 45.29], [-2.91, -0.21, 45.3], [-6.59, 1.9, 45.38], [-8.45, -1.94, 45.28], [-4.82, 0.89, 43.73], [-4.68, 10.55, 43.86], [-10.52, -1.06, 43.88], [-10.42, 8.56, 43.77], [-5.64, -1.09, 42.32], [-9.51, 0.84, 42.33], [-11.44, -3.02, 42.32], [-11.44, 6.64, 42.33], [-1.77, 1.76, 40.85], [-7.58, 9.6, 40.85], [-7.56, -0.18, 40.85], [-13.38, 7.67, 40.85], [-2.75, -0.11, 39.41], [-12.4, -0.12, 39.42], [-8.54, -2.05, 39.41], [-6.61, 1.82, 39.42], [-10.53, 8.56, 37.98], [-10.42, -1.08, 37.98], [-8.6, 2.77, 37.98], [-12.35, 4.72, 37.98], [-11.44, 6.64, 36.5], [-11.44, -3.02, 36.5], [-9.51, 0.84, 36.5], [-5.64, -1.09, 36.5], [-11.43, 1.76, 35.02], [-9.51, 5.74, 35.03], [-13.36, 7.55, 35.02], [-7.58, -0.06, 35.03], [-8.54, 7.61, 33.59], [-2.75, -0.12, 33.59], [-14.34, 5.68, 33.59], [-8.54, -2.05, 33.59], [-4.74, 0.83, 32.15], [-4.62, 10.51, 32.15], [-10.53, -1.1, 32.15], [-10.42, 8.58, 32.15], [-5.64, -1.09, 30.67], [-9.51, 0.84, 30.68], [-11.44, -3.02, 30.67], [-11.44, 6.64, 30.68], [-1.75, 1.74, 29.24], [-7.59, 9.59, 29.18], [-7.61, -0.28, 29.23], [-13.41, 7.65, 29.18], [-2.54, -0.28, 27.72], [-8.91, 7.71, 27.8], [-8.85, -1.93, 27.65], [-14.04, 5.55, 27.72], [-10.59, 9.12, 26.36], [-11.03, -1.45, 26.21], [-8.48, 2.35, 26.56], [-11.84, 5.02, 26.21], [-9.2, 0.26, 25.32], [-7.65, 8.41, 24.3], [-4.03, 1.98, 46.0], [-8.06, 3.14, 47.07], [-8.3, 9.77, 46.75], [-1.58, 1.73, 46.76], [-5.48, 3.87, 46.95], [-3.02, 7.37, 46.74], [-8.57, 7.65, 45.29], [-10.64, 3.66, 45.3], [-14.31, 5.76, 45.38], [-4.58, 5.79, 45.28], [-12.55, 4.75, 43.73], [-8.54, 2.82, 43.86], [-6.65, 6.66, 43.88], [-2.69, 4.69, 43.77], [-13.37, 2.78, 42.32], [-5.64, 8.57, 42.33], [-7.58, 4.71, 42.32], [-3.71, 2.77, 42.33], [-9.49, 5.62, 40.85], [-11.44, 1.87, 40.85], [-3.7, 7.55, 40.85], [-5.65, 3.81, 40.85], [-10.47, 3.75, 39.41], [-8.54, 7.61, 39.42], [-4.68, 5.68, 39.41], [-14.34, 5.68, 39.42], [-2.81, 4.7, 37.98], [-6.56, 6.65, 37.98], [-4.74, 10.49, 37.98], [-4.62, 0.86, 37.98], [-3.71, 2.78, 36.5], [-7.58, 4.71, 36.5], [-5.64, 8.57, 36.5], [-13.37, 2.77, 36.5], [-7.56, 9.48, 35.02], [-1.79, 1.87, 35.03], [-5.63, 3.69, 35.02], [-3.72, 7.67, 35.03], [-12.41, -0.11, 33.59], [-10.47, 3.75, 33.59], [-6.61, 1.82, 33.59], [-4.68, 5.68, 33.59], [-12.46, 4.7, 32.15], [-8.49, 2.79, 32.15], [-6.67, 6.63, 32.15], [-2.69, 4.72, 32.15], [-13.37, 2.78, 30.67], [-5.64, 8.57, 30.68], [-7.58, 4.71, 30.67], [-3.71, 2.77, 30.68], [-9.48, 5.63, 29.27], [-11.49, 1.85, 29.18], [-3.68, 7.48, 29.17], [-5.67, 3.78, 29.15], [-10.3, 3.68, 27.85], [-12.74, -0.04, 27.74], [-4.9, 5.79, 27.68], [-6.28, 1.55, 27.77], [-2.77, 5.29, 26.3], [-7.09, 6.48, 26.24], [-4.56, 9.95, 26.28], [-4.11, 1.18, 26.35], [-4.09, 8.27, 24.34], [-12.47, 2.8, 24.85]], "largest_force_eV_per_A": 0.041}, "notes_on_the_results": {"warnings": ["AlP's bare levels, and so the dipole, are those of its partly filled plane, and may be far from a real surface's. So may the line-up, where the crystals hardly bond.", "Cu₂ZnGeTe₄'s bare levels, and so the dipole, are those of its partly filled plane, and may be far from a real surface's. So may the line-up, where the crystals hardly bond.", "Spin–orbit coupling may close or invert Cu₂ZnGeTe₄'s gap, so its edges may be out by a few tenths of an eV.", "r²SCAN all but closes Cu₂ZnGeTe₄'s gap, so its edges are less sure.", "The joined cell has next to no gap in r²SCAN, so the offsets depend on how the states there are filled.", "The joined cell has rearranged, moving an atom of Al in AlP by 4.1 Å and an atom of Ge in Cu₂ZnGeTe₄ by 2.8 Å, and another search could end elsewhere.", "The crystals have begun to react or mix, and the values include that. These atoms have lost at least half of their shortest bonds to their own crystal, and are bonded to the other: 1 Ge of Cu₂ZnGeTe₄ (from Te to P) and 1 Cu of Cu₂ZnGeTe₄ (from Te to P).", "Alone, the slab of AlP has rearranged, moving an atom of Al by 1.3 Å. Its bare levels are that slab's, and the work is measured against it.", "Alone, the slab of Cu₂ZnGeTe₄ has rearranged, moving an atom of Ge by 3.1 Å. Its bare levels are that slab's, and the work is measured against it.", "The comparison with measurements had no search of the whole zone, and took every spin–orbit shift from r²SCAN, so it doesn't test how the edges of Cu₂ZnGeTe₄ are found here."], "why_null": "Values of other_endings, bare_ionisation_energy_eV and bare_electron_affinity_eV that aren't known to be sound are left out."}, "run_times": ["structure search with the learned potential PET-MAD and D3 (268 atoms): 1,953 s on 16 vCPUs (AMD EPYC).", "r²SCAN+rVV10 potentials and edges of a bulk crystal in our DFT code, 2 runs (2 to 8 atoms): 10 to 12 s each on 16 vCPUs (AMD EPYC).", "HSE06 band edges of a bulk crystal in our DFT code, 2 runs (2 to 8 atoms): 4 to 16 s each on 16 vCPUs (AMD EPYC).", "r²SCAN+rVV10 relaxation of a slab in our DFT code, 5 runs (128 to 268 atoms): 74 to 2,250 s each on 16 vCPUs (AMD EPYC, Intel Xeon).", "r²SCAN+rVV10 single point of a slab in our DFT code, 5 runs (128 to 268 atoms): 56 to 649 s each on 16 vCPUs (AMD EPYC, Intel Xeon).", "HSE06 band edges of AlP, at listed points and over the zone, in our DFT code (2 atoms): 7 s on 16 vCPUs (Intel Xeon).", "HSE06 band edges of Cu₂ZnGeTe₄, at listed points and over the zone, in our DFT code (8 atoms): 28 s on 16 vCPUs (Intel Xeon).", "HSE06 band edges of Cu₂ZnGeTe₄ over the zone, without and with spin–orbit coupling, each started from r²SCAN, in our DFT code (8 atoms): 284 s on 16 vCPUs (Intel Xeon)."]}